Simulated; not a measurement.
{"solid": "TaZn2", "about": "A crystal that was tested as a rival to conductors in their atomic layer deposition. It may be unstable, or no solid at these temperatures. It was relaxed from a database's structure, with no shaking. No other forms were searched, so this needn't be the lowest or the usual one.", "method": "Plane-wave PAW DFT, with no Hubbard U or spin–orbit coupling. rev-vdW-DF2 made the structures, and the other functionals are single points on those. Each energy had a search for lower electronic states, and is extrapolated to no smearing. optB88-vdW is close kin to rev-vdW-DF2, so their agreement shows little, and RPBE has no dispersion, which leaves layered and molecular crystals strained or unbound. Every functional's thermal terms come from rev-vdW-DF2's harmonic phonons (by phonopy), at a fixed volume, with no electronic, magnetic or configurational entropy. Melting, sublimation and other changes of phase are ignored.", "lab_check": "This sort of solid hasn't been checked against measurements here.", "formation_in_eV_an_atom": {"from": "solid Ta and solid Zn", "static_energy": {"rev-vdW-DF2": -0.087, "r²SCAN+rVV10": -0.172, "optB88-vdW": -0.068, "RPBE": -0.064}, "agreement_on_that": "The methods agree on the sign, and range over 0.11 eV an atom, or 110% of their mean.", "enthalpy_at_298_K": {"rev-vdW-DF2": -0.086, "r²SCAN+rVV10": -0.17, "optB88-vdW": -0.066, "RPBE": -0.062}, "free_energy_at_200_°C": {"rev-vdW-DF2": -0.045, "r²SCAN+rVV10": -0.13, "optB88-vdW": -0.026, "RPBE": -0.022}, "free_energy_at_300_°C": {"rev-vdW-DF2": -0.037, "r²SCAN+rVV10": -0.122, "optB88-vdW": -0.017, "RPBE": -0.014}, "free_energy_at_400_°C": {"rev-vdW-DF2": -0.028, "r²SCAN+rVV10": -0.113, "optB88-vdW": -0.009, "RPBE": -0.005}}, "in_rev-vdW-DF2": {"space_group": "P6_3/mmc (194)", "volume_in_Å³_an_atom": 14.72, "shortest_distances_in_Å": {"Ta–Ta": 2.956, "Ta–Zn": 2.911, "Zn–Zn": 2.415}, "structure": {"cell": {"a_Å": 5.016, "b_Å": 5.016, "c_Å": 16.211, "alpha": 90.0, "beta": 90.0, "gamma": 120.0}, "fractional_positions": "Ta 0.0000 0.0000 0.0912; Ta 0.0000 0.0000 0.5912; Ta 0.0000 0.0000 0.9088; Ta 0.0000 0.0000 0.4088; Ta 0.3333 0.6667 0.8435; Ta 0.6667 0.3333 0.3435; Ta 0.6667 0.3333 0.1565; Ta 0.3333 0.6667 0.6565; Zn 0.1605 0.3210 0.2500; Zn 0.8395 0.6790 0.7500; Zn 0.6790 0.8395 0.2500; Zn 0.1605 0.8395 0.2500; Zn 0.8395 0.1605 0.7500; Zn 0.3210 0.1605 0.7500; Zn 0.5000 0.0000 0.0000; Zn 0.5000 0.0000 0.5000; Zn 0.0000 0.5000 0.0000; Zn 0.5000 0.5000 0.0000; Zn 0.5000 0.5000 0.5000; Zn 0.0000 0.5000 0.5000; Zn 0.3333 0.6667 0.1269; Zn 0.6667 0.3333 0.6269; Zn 0.6667 0.3333 0.8731; Zn 0.3333 0.6667 0.3731"}, "phonons": {"atoms_in_the_supercell": 72, "highest_in_cm⁻¹_with_no_LO–TO_splitting": 326, "zero_point_energy_in_eV_an_atom": 0.029, "entropy_at_298_K_in_J/K_a_mole_of_formula_units": 103.1}}, "run_times": ["rev-vdW-DF2 relaxation of a crystal (24 atoms): 13 s on 16 vCPUs (AMD EPYC).", "rev-vdW-DF2 single point, with a search for lower electronic states (24 atoms): 31 s on 16 vCPUs (AMD EPYC).", "r²SCAN+rVV10 single point, with a search for lower electronic states (24 atoms): 60 s on 16 vCPUs (AMD EPYC).", "optB88-vdW single point, with a search for lower electronic states (24 atoms): 36 s on 16 vCPUs (AMD EPYC).", "RPBE single point, with a search for lower electronic states (24 atoms): 25 s on 16 vCPUs (AMD EPYC).", "rev-vdW-DF2 forces for phonopy's finite displacements, in the DFT code (72 atoms): 319 s on 16 vCPUs (AMD EPYC)."]}